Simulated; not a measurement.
{"property": "how strain changes a point defect's energies", "host": "zircon-type HfSiO4", "formula": "HfSiO4", "defect": "B on a site of Si paired with Ti on a site of Hf", "symbol": "B_Si–Ti_Hf", "method": "Plane-wave PAW DFT, in a supercell of 180 sites with one k-point away from Γ, Gaussian smearing of 0.01 eV and no symmetry, at 0 K and without vibrations, dispersion or spin–orbit coupling. Each charge starts from its own lowest site, structure and spin, which a search of many sites, rebonded shapes and random moves had found in r²SCAN and HSE06, without strain and with an older build. HSE06 relaxed the atoms to 0.005 eV/Å without strain, and to 0.01 at each strain of the series. DD-r²SCAN and r²SCAN each moved the atoms again, without strain. Each method has its own lattice and elastic constants, and its cutoff's middle is 510 eV in HSE06, 570 eV in DD-r²SCAN and 570 eV in r²SCAN. DD-r²SCAN is a dielectric-dependent global hybrid on r²SCAN, whose 26.9% of exact exchange is the inverse of r²SCAN's optical permittivity. Each relaxed cell was searched for lower electronic states, with an open shell's net spin held. A strained one starts from the unstrained structure and magnetic order, so another form may come lower under strain. Dipoles come from the stress less the perfect supercell's, averaged over the defect's own symmetry. Charged formation energies have Kumagai and Oba's correction, with r²SCAN's static permittivity and its slope in the strain. Their dipoles take the band edge's own slope, in place of the program's estimated offset.", "known_error": "Against measurements, and as a share of their mean size, HSE06 missed the volumes of 12 dopants in Si, Ge, GaAs and diamond by 20% on average, the pressure shifts of 16 levels in Si, Ge, GaAs and InP by 19%, and the traceless dipoles of 6 defects in Si and diamond by 26%, with every clear sign right. Most of those levels' shifts are largely the band's own. No other host was checked, and so no oxide or nitride.", "definitions": "Strain and stress are positive in tension. The conventional cell's a lies along x and its b in the plane of x and y, and tensors are listed as xx, yy, zz, yz, xz and xy. The elastic dipole is minus the formation energy's slope in the strain, with the atoms' chemical potentials fixed. The relaxation volume is that energy's slope in the pressure, where 1 Å³ is 6.24 meV/GPa. It's the crystal's change of volume at a fixed number of sites. An atom's listed neighbours are only its nearest, and may leave out bonds that are over about a tenth longer. A charged defect's values depend on where its electrons go, and have the Fermi level tied to the valence band's top unless they name the conduction band. Where a strain splits either edge, dipoles and slopes take its mean, while the series takes the highest valence state and the lowest conduction one. Under biaxial strain the crystal is a film on the named plane with a free face, and under uniaxial stress a bar along the named direction with free sides, both by linear elasticity. Slopes are for the printed orientation under each equivalent plane or direction. The series takes at each sign the one that lowers the energy most, as if the defect could turn. Each charge is oriented and turned by itself, so the difference of two charges' printed slopes needn't be a level's. The values hold only for the printed form and its copies under the host's symmetry. Any form on an unlike site or along an unlike bond wasn't strained, though it can lie close in energy and have slopes of the other sign.", "notes": ["At the charge -2: In the search this pair lay above its separated parts at every Fermi level, so it isn't bound, and would last only while they can't move.", "At the charge -3: In the search this pair lay above its separated parts at every Fermi level, so it isn't bound, and would last only while they can't move.", "By the search it can also take the charge 0, +1 and +2, at which it wasn't strained.", "All the methods share a supercell and k-point that needn't have the host's symmetry. Where an unpaired electron has nearly equal orbitals to choose from, that can pick one or turn the dipole."], "host_crystal": {"space_group": "I4_1/amd", "a_b_c_Å": {"HSE06": [6.591, 6.591, 5.958], "DD-r²SCAN": [6.552, 6.552, 5.937], "r²SCAN": [6.581, 6.581, 5.971]}, "volume_per_atom_Å3": {"HSE06": 10.78, "DD-r²SCAN": 10.62, "r²SCAN": 10.78}, "bulk_modulus_GPa": {"HSE06": 231, "DD-r²SCAN": 248, "r²SCAN": 235}, "elastic_constants_in_HSE06_GPa": {"C11": 438, "C12": 66, "C13": 155, "C33": 507, "C44": 116, "C66": 53}, "band_gap_eV": {"HSE06": 7.24, "DD-r²SCAN": 8.67, "r²SCAN": 5.99}, "gap_under_pressure_meV_per_GPa": {"HSE06": 24.6, "DD-r²SCAN": 24.3, "r²SCAN": 24.8}, "dipole_to_add_per_unit_charge_for_the_conduction_band_in_HSE06_eV": [5.8, 5.8, 5.3, 0.0, 0.0, 0.0]}, "states": [{"charge": -1, "net_spin_μB": 0, "structure_in_HSE06": {"point_group_within_0.1_Å": "mm2", "in_words": "One B has 4 O at 1.47 to 1.51 Å, and lies on a site of Si, which in the perfect crystal has 4 neighbours at a mean 1.62 Å. One Ti has 6 O at 1.95 to 2.10 Å and 1 B at 2.64 Å, and lies 0.40 Å from a site of Hf, which in the perfect crystal has 8 neighbours at a mean 2.19 Å.", "nearest_atoms_Å": ["Ti 0.00 0.00 -1.32", "B 0.00 0.00 1.32", "O 0.00 -1.14 2.26", "O 0.00 1.14 2.26", "O -1.11 0.00 0.29", "O 1.11 0.00 0.29", "O 0.00 -2.00 -1.29", "O 0.00 2.00 -1.29", "O -1.98 0.01 -2.04", "O 1.98 -0.01 -2.04"]}, "Bader_charges_and_volumes_in_HSE06": "B +2.42 e and 1.3 Å³; Ti +2.49 e and 7.2 Å³; the perfect host's Hf +2.85 e and 9.4 Å³; the perfect host's O -1.54 e and 13.1 Å³; the perfect host's Si +3.30 e and 2.8 Å³", "elastic_dipole_eV": {"HSE06": [-16.5, -16.1, -16.2, 0.0, 0.0, 0.0], "DD-r²SCAN": [-18.2, -17.2, -17.5, 0.0, 0.0, 0.0], "r²SCAN": [-16.8, -15.8, -16.9, 0.0, 0.0, 0.0]}, "relaxation_volume_Å3": {"HSE06": -11.3, "DD-r²SCAN": -11.4, "r²SCAN": -11.2}, "relaxation_volume_with_the_Fermi_level_at_the_conduction_band_Å3": {"HSE06": -15.2, "DD-r²SCAN": -15.3, "r²SCAN": -15.2}, "slopes_of_the_formation_energy": {"meV_per_%_of_biaxial_strain": {"(0 0 1)": {"HSE06": 227, "DD-r²SCAN": 247, "r²SCAN": 220}}, "meV_per_%_of_strain_under_uniaxial_stress": {"[1 0 0]": {"HSE06": 110, "DD-r²SCAN": 122, "r²SCAN": 110}, "[0 1 0]": {"HSE06": 106, "DD-r²SCAN": 112, "r²SCAN": 99}}}}, {"charge": -2, "net_spin_μB": 1, "structure_in_HSE06": {"point_group_within_0.04_Å": "m", "in_words": "One Ti has 8 O at 2.14 to 2.37 Å and 1 Si at 2.91 Å, and lies on a site of Hf, which in the perfect crystal has 8 neighbours at a mean 2.19 Å. One B has 4 O at 1.46 to 1.51 Å, and lies on a site of Si, which in the perfect crystal has 4 neighbours at a mean 1.62 Å. The largest moments, in μB, are 0.90 on Ti.", "nearest_atoms_Å": ["Ti -1.61 0.00 -0.72", "B 1.61 0.00 0.72", "O 0.51 0.00 -0.25", "O 2.78 0.00 -0.24", "O 1.62 -1.15 1.71", "O 1.62 1.14 1.71", "O -1.67 -2.09 -1.17", "O -1.67 2.10 -1.17", "O -3.76 0.00 -0.36", "O -0.47 0.01 -2.61", "O -1.70 -1.22 1.14", "O -1.69 1.22 1.14", "O -2.91 0.01 -2.70", "Si -1.69 0.00 2.19"]}, "Bader_charges_and_volumes_in_HSE06": "Ti +2.17 e and 8.2 Å³; B +2.42 e and 1.3 Å³", "elastic_dipole_eV": {"HSE06": [-6.7, -7.9, -12.0, 0.0, 0.6, 0.0], "DD-r²SCAN": [-7.3, -8.5, -12.4, 0.0, 0.6, 0.0], "r²SCAN": [-6.7, -7.8, -11.8, 0.0, 0.6, 0.0]}, "relaxation_volume_Å3": {"HSE06": -5.8, "DD-r²SCAN": -5.8, "r²SCAN": -5.7}, "relaxation_volume_with_the_Fermi_level_at_the_conduction_band_Å3": {"HSE06": -13.7, "DD-r²SCAN": -13.6, "r²SCAN": -13.6}, "slopes_of_the_formation_energy": {"meV_per_%_of_biaxial_strain": {"(0 0 1)": {"HSE06": 73, "DD-r²SCAN": 82, "r²SCAN": 72}}, "meV_per_%_of_strain_under_uniaxial_stress": {"[1 0 0]": {"HSE06": 28, "DD-r²SCAN": 32, "r²SCAN": 28}, "[0 1 0]": {"HSE06": 41, "DD-r²SCAN": 46, "r²SCAN": 40}}}}, {"charge": -3, "net_spin_μB": 2, "structure_in_HSE06": {"point_group_within_0.04_Å": "1", "in_words": "One Ti has 7 O at 2.15 to 2.32 Å and 1 Si at 2.85 Å, and lies 0.24 Å from a site of Hf, which in the perfect crystal has 8 neighbours at a mean 2.19 Å. One B has 4 O at 1.43 to 1.52 Å, and lies on a site of Si, which in the perfect crystal has 4 neighbours at a mean 1.62 Å. The largest moments, in μB, are 1.71 on Ti.", "nearest_atoms_Å": ["Ti -1.59 0.00 -0.67", "B 1.59 0.00 0.67", "O 0.53 0.00 -0.29", "O 2.76 0.00 -0.26", "O 1.57 -1.15 1.67", "O 1.57 1.14 1.68", "O -1.77 -2.13 -1.20", "O -1.77 2.14 -1.21", "O -1.79 1.27 1.20", "O -1.80 -1.27 1.20", "O -3.90 0.00 -0.46", "O -0.54 0.01 -2.73", "Si -1.78 0.00 2.17"]}, "Bader_charges_and_volumes_in_HSE06": "Ti +1.65 e and 10.0 Å³; B +2.42 e and 1.3 Å³", "elastic_dipole_eV": {"HSE06": [4.7, 0.7, 3.1, -0.1, 2.1, 0.0], "DD-r²SCAN": [4.7, 0.7, 3.0, -0.1, 2.1, 0.0], "r²SCAN": [4.1, -0.1, 2.3, -0.1, 2.2, 0.0]}, "relaxation_volume_Å3": {"HSE06": 1.9, "DD-r²SCAN": 1.8, "r²SCAN": 1.4}, "relaxation_volume_with_the_Fermi_level_at_the_conduction_band_Å3": {"HSE06": -9.9, "DD-r²SCAN": -9.9, "r²SCAN": -10.5}, "slopes_of_the_formation_energy": {"meV_per_%_of_biaxial_strain": {"(0 0 1)": {"HSE06": -36, "DD-r²SCAN": -36, "r²SCAN": -25}}, "meV_per_%_of_strain_under_uniaxial_stress": {"[1 0 0]": {"HSE06": -38, "DD-r²SCAN": -38, "r²SCAN": -34}, "[0 1 0]": {"HSE06": 4, "DD-r²SCAN": 5, "r²SCAN": 10}}}}], "levels": [{"transition": "(-1/-2)", "notes": ["These charges' lowest forms are different centres, on unlike sites, along unlike axes or with their parts exchanged. So this level and its shifts hold only if the defect can move from one to the other."], "above_the_valence_band_eV": {"HSE06": 4.3, "DD-r²SCAN": 4.87, "r²SCAN": 3.87}, "growth_of_its_distance_from_the_valence_band_meV_per_GPa": {"HSE06": 34, "DD-r²SCAN": 35, "r²SCAN": 35}, "growth_of_its_distance_from_the_conduction_band_meV_per_GPa": {"HSE06": -10, "DD-r²SCAN": -11, "r²SCAN": -10}}, {"transition": "(-2/-3)", "above_the_valence_band_eV": {"HSE06": 6.47, "DD-r²SCAN": 7.21, "r²SCAN": 5.67}, "growth_of_its_distance_from_the_valence_band_meV_per_GPa": {"HSE06": 48, "DD-r²SCAN": 47, "r²SCAN": 44}, "growth_of_its_distance_from_the_conduction_band_meV_per_GPa": {"HSE06": -23, "DD-r²SCAN": -23, "r²SCAN": -19}}], "agreement_of_the_methods": "Each of the defect's volumes and slopes has 3 methods. Of the 19 that aren't close to zero, they agree on every sign, and their range is a median 11% of the largest size. They agree on the order of the charges' volumes.", "series_in_HSE06": {"hydrostatic_pressure": {"volume_change_%": [-1.5, 0.0, 1.5], "pressure_GPa": [3.61, 0.0, -3.33], "band_gap_eV": [7.323, 7.238, 7.152], "charge_-1": {"change_in_formation_energy_meV": [-261, 0, 229], "mean_distance_from_B_to_its_4_nearest_O_Å": [1.489, 1.494, 1.498], "mean_distance_from_Ti_to_its_6_nearest_O_Å": [2.012, 2.02, 2.031]}, "charge_-2": {"change_in_formation_energy_meV": [-137, 0, 112], "mean_distance_from_Ti_to_its_8_nearest_O_Å": [2.193, 2.207, 2.221], "mean_distance_from_B_to_its_4_nearest_O_Å": [1.495, 1.501, 1.507]}, "charge_-3": {"change_in_formation_energy_meV": [28, 0, -56], "mean_distance_from_Ti_to_its_7_nearest_O_Å": [2.232, 2.25, 2.268], "mean_distance_from_B_to_its_4_nearest_O_Å": [1.488, 1.495, 1.501]}, "(-1/-2)_between_different_centres_above_the_valence_band_eV": [4.425, 4.301, 4.184], "(-2/-3)_above_the_valence_band_eV": [6.637, 6.472, 6.304]}, "biaxial_strain_on_(0 0 1)": {"strain_%": [-2.0, -1.0, 0.0, 1.0, 2.0], "stress_GPa": [-9.11, -4.33, 0.0, 3.88, 7.31], "volume_change_per_unit_strain": 1.39, "band_gap_eV": [7.374, 7.32, 7.238, 7.15, 7.062], "rise_of_the_valence_top_beyond_its_mean_slope_meV": [-2, 1, 0, 5, 11], "charge_-1": {"change_in_formation_energy_meV": [-555, -255, 0, 199, 346], "mean_distance_from_B_to_its_4_nearest_O_Å": [1.485, 1.49, 1.494, 1.497, 1.499], "mean_distance_from_Ti_to_its_6_nearest_O_Å": [1.99, 2.005, 2.02, 2.037, 2.056]}, "charge_-2": {"change_in_formation_energy_meV": [-232, -99, 0, 44, 44], "mean_distance_from_Ti_to_its_8_nearest_O_Å": [2.189, 2.198, 2.207, 2.217, 2.228], "mean_distance_from_B_to_its_4_nearest_O_Å": [1.492, 1.497, 1.501, 1.504, 1.507]}, "charge_-3": {"change_in_formation_energy_meV": [-18, 7, 0, -69, -180], "mean_distance_from_Ti_to_its_7_nearest_O_Å": [2.218, 2.234, 2.25, 2.266, 2.284], "mean_distance_from_B_to_its_4_nearest_O_Å": [1.485, 1.49, 1.495, 1.498, 1.501]}, "(-1/-2)_between_different_centres_above_the_valence_band_eV": [4.624, 4.457, 4.301, 4.147, 3.999], "(-2/-3)_above_the_valence_band_eV": [6.687, 6.577, 6.472, 6.359, 6.249]}, "uniaxial_stress_along_[1 0 0]_unless_another_is_named": {"strain_%": [-1.0, 0.0, 1.0], "stress_GPa": [-4.05, 0.0, 3.74], "volume_change_per_unit_strain": 0.66, "band_gap_eV": [7.277, 7.238, 7.197], "charge_-1": {"direction": ["[1 0 0]", null, "[0 1 0]"], "change_in_formation_energy_meV": [-124, 0, 97], "mean_distance_from_B_to_its_4_nearest_O_Å": [1.492, 1.494, 1.496], "mean_distance_from_Ti_to_its_6_nearest_O_Å": [2.011, 2.02, 2.027]}, "charge_-2": {"direction": ["[0 1 0]", null, "[1 0 0]"], "change_in_formation_energy_meV": [-52, 0, 16], "mean_distance_from_Ti_to_its_8_nearest_O_Å": [2.203, 2.207, 2.212], "mean_distance_from_B_to_its_4_nearest_O_Å": [1.499, 1.501, 1.503]}, "charge_-3": {"direction": ["[0 1 0]", null, "[1 0 0]"], "change_in_formation_energy_meV": [-15, 0, -51], "mean_distance_from_Ti_to_its_7_nearest_O_Å": [2.242, 2.25, 2.257], "mean_distance_from_B_to_its_4_nearest_O_Å": [1.492, 1.495, 1.496]}, "(-1/-2)_between_different_centres_above_the_valence_band_eV": [4.373, 4.301, 4.22], "(-2/-3)_above_the_valence_band_eV": [6.509, 6.472, 6.405]}}, "run_times": ["HSE06 relaxation and search for lower states of the perfect supercell, in the DFT code (180 atoms): 38 s on one H200.", "HSE06 relaxation and search for lower states, in the DFT code, 3 runs (180 atoms): 46 to 53 s each on one H100.", "HSE06 relaxations and searches for lower states under strain of the perfect supercell, in the DFT code, 4 runs (180 atoms): 69 to 143 s each on one H200.", "HSE06 relaxations and searches for lower states under strain, in the DFT code, 3 runs (180 atoms): 283 to 325 s each on one H100.", "DD-r²SCAN relaxation and search for lower states of the perfect supercell, in the DFT code (180 atoms): 55 s on one H200.", "DD-r²SCAN relaxation and search for lower states, in the DFT code, 3 runs (180 atoms): 70 to 81 s each on one H100.", "r²SCAN relaxation and search for lower states of the perfect supercell, in the DFT code (180 atoms): 201 s on 16 vCPUs (AMD EPYC).", "r²SCAN relaxation and search for lower states, in the DFT code, 3 runs (180 atoms): 287 to 433 s each on 16 vCPUs (AMD EPYC 9755)."]}